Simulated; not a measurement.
{"material": "Pnna GeAsSe(001) on Pnma SrCO₃(101)", "family": "junctions of semiconductors and insulators", "design": {"substrate": "SrCO3", "film": "GeAsSe", "fit": 1}, "method": "One abrupt interface between two stoichiometric slabs in vacuum, at 0 K, with the film strained to the substrate. Indices are on the axes of each space group's standard setting. Each crystal was relaxed beforehand in r²SCAN+rVV10 in VASP. The learned potential PET-MAD ranked its faces and endings, and with D3 chose the arrangement, and but for magnetic metals and some other magnets set the film's thinning and inner displacements and each slab's far face, which DFT holds as they are. r²SCAN+rVV10 in our DFT code (PAW, 480 eV, dipole correction) relaxed up to 6 Å on each side of the interface, and the same atoms of each slab alone, for up to three pairs of endings. The values are those of the pair with the highest work of separation less the cost of its two cuts, which is the potential's less what the bare slabs gain in DFT. Band edges are those of the unstrained bulk crystals in HSE06, plus any spin–orbit shift from r²SCAN in VASP, lined up by the atoms' potentials in each slab's middle, and followed to the interface along any field there.", "check_against_measurements": {"summary": "The valence offsets were compared with published measurements on 103 pairs, whatever face was measured, and the conduction offsets on 40, many of them derived from measured gaps. They were 0.91 and 0.93 eV off (root mean square). Half of the valence offsets were within 0.38 eV, but 19 missed by over 1 eV, and the worst by 3.9 eV. Sorted afterwards, those with a face that is said to be made neutral by a partly filled plane, or with a warning of a field, did no better than predicting no change, and those with a gap of over 6 eV were about 1.2 eV off. The work and the dipole are unchecked. About a fifth of the library was added after this comparison: most of its magnets, ordered alloys and semimetals, every crystal of over 24 atoms, and those with Pr, Nd or a noble gas.", "properties": {"valence offset": {"bar": "missed, with a mean error in a change of 0.92 eV, against a bar of 0.35 and 1.76 for predicting no change", "least_change_taken_as_resolved": "0.95 eV"}, "conduction offset": {"bar": "missed, with a mean error in a change of 0.70 eV, against a bar of 0.35 and 1.42 for predicting no change", "least_change_taken_as_resolved": "0.95 eV"}}}, "warnings": ["Nothing tests how far the two crystals would react in time, or whether this interface could be grown. Other faces, endings or oxygen contents can give very different values."], "substrate": {"formula": "SrCO3", "space_group": "Pnma", "lattice_lengths_A": [5.914, 5.107, 8.407], "face": "(101)", "cells_in_the_ending": 1, "outer_planes_before_relaxing": "O₂, SrC at 0.3 Å, SrO₃ at 1.0 Å, C at 1.2 Å", "on_the_relaxed_bare_face": "each element's outermost atom lies at a depth of 0.0 Å for O, 0.3 Å for C and 0.5 Å for Sr", "hse06_gap_eV": 6.4, "r2scan_rvv10_gap_without_spin_orbit_coupling_eV": 5.05, "spin_orbit_coupling_included": true, "bare_ionisation_energy_eV": 6.77, "bare_electron_affinity_eV": 0.37}, "film": {"formula": "GeAsSe", "space_group": "Pnna", "lattice_lengths_A": [5.091, 10.189, 11.843], "face": "(001)", "cells_in_the_ending": 1, "outer_planes_before_relaxing": "As₂Se₂, Ge₃ at 1.6 Å, Ge at 1.8 Å", "on_the_relaxed_bare_face": "each element's outermost atom lies at a depth of 0.0 Å for Se, 0.3 Å for As and 1.5 Å for Ge", "note": "The lattice lengths are the unstrained crystal's, and the bare levels the strained film's.", "hse06_gap_eV": 2.28, "r2scan_rvv10_gap_without_spin_orbit_coupling_eV": 1.83, "spin_orbit_coupling_included": true, "bare_ionisation_energy_eV": 6.05, "bare_electron_affinity_eV": 3.77}, "fit": "1 cell of GeAsSe(001) on 1 of SrCO₃(101), with [100] along [010], in 52.5 Å² and 128 atoms; the film is strained by +0.9% and +0.3% in the plane and −0.4% along its normal", "values": {"valence_offset_eV": 0.91, "conduction_offset_eV": -3.21, "work_of_separation_J_per_m2": 0.24, "shortest_distance_across_A": 3.03, "interface_dipole_eV": 0.2, "alignment": "straddling (type I), with the lower conduction edge in GeAsSe and the higher valence edge in GeAsSe"}, "standard_errors": {}, "definitions": {"valence_offset_eV": "The film's valence edge less the substrate's.", "conduction_offset_eV": "The film's conduction edge less the substrate's.", "work_of_separation_J_per_m2": "The energy to part the interface into two relaxed slabs, with the film still strained.", "shortest_distance_across_A": "The shortest distance between an atom of the substrate and one of the film.", "interface_dipole_eV": "How far joining raises the film's levels against the substrate's, from where a common vacuum level puts them."}, "search": ["the learned potential PET-MAD, with D3's dispersion, relaxed 32 placings, and has a work of separation of 0.25 J/m² for this one", "SrCO₃ ends, before relaxing and in one cell of its face, in O₂, SrC at 0.3 Å, SrO₃ at 1.0 Å, C at 1.2 Å", "GeAsSe ends, before relaxing and in one cell of its face, in As₂Se₂, Ge₃ at 1.6 Å, Ge at 1.8 Å"], "other_endings": [], "bonding": "shortest distance across 3.03 Å (As–O, the film's atom first); contacts within 1.17 times their covalent radii and 0.7 Å of both atoms' shortest: Se–Sr 1.9 per nm² at 3.28 Å", "structure": {"cell_A": [[5.107, 0.0, 0.0], [0.0, 10.279, 0.0], [0.0, 0.0, 56.0]], "symbols": "O O Sr C O O O Sr C O O C Sr O O O C Sr O O O O Sr C O O O Sr C O O C Sr O O O C Sr O O O O Sr C O O O Sr C O O C Sr O O O C Sr O O O O Sr C O O O Sr C O O C Sr O O O C Sr O O Se Se As As Ge Ge Ge Ge As As Se Se Se Se As As Ge Ge Ge Ge As As Se Se Se Se As As Ge Ge Ge Ge As As Se Se Se Se As As Ge Ge Ge Ge As As Se Se", "substrate_atoms": 80, "positions_from_the_learned_potential_A": [[4.95, 10.05, 7.01], [2.7, 10.06, 7.01], [1.27, 1.91, 7.49], [3.82, 0.29, 7.33], [0.16, 4.2, 7.84], [2.38, 4.18, 7.86], [3.83, 1.42, 7.99], [1.27, 8.33, 8.15], [1.28, 4.77, 8.11], [3.83, 7.77, 8.85], [1.28, 5.93, 8.72], [3.83, 8.76, 9.65], [3.83, 5.32, 9.63], [1.28, 1.89, 9.93], [4.94, 9.29, 10.04], [2.72, 9.29, 10.03], [1.28, 3.01, 10.56], [3.83, 1.37, 10.59], [0.16, 3.55, 10.9], [2.39, 3.55, 10.91], [4.94, 6.63, 11.79], [2.72, 6.63, 11.79], [1.28, 8.81, 12.12], [3.83, 7.15, 12.17], [0.16, 0.88, 12.66], [2.4, 0.88, 12.66], [3.83, 8.24, 12.86], [1.28, 4.82, 12.93], [1.28, 1.41, 13.03], [3.83, 4.31, 13.71], [1.28, 2.43, 13.82], [3.83, 5.33, 14.51], [3.83, 1.92, 14.61], [1.28, 8.77, 14.67], [4.95, 5.86, 14.88], [2.71, 5.86, 14.88], [1.28, 9.86, 15.36], [3.83, 8.21, 15.42], [0.16, 0.12, 15.74], [2.4, 0.12, 15.74], [4.95, 3.22, 16.63], [2.71, 3.22, 16.63], [1.28, 5.4, 16.96], [3.83, 3.75, 17.01], [0.16, 7.75, 17.5], [2.4, 7.75, 17.5], [3.83, 4.84, 17.7], [1.28, 1.41, 17.77], [1.28, 8.28, 17.87], [3.83, 0.91, 18.55], [1.28, 9.3, 18.66], [3.83, 1.93, 19.34], [3.83, 8.79, 19.44], [1.28, 5.37, 19.51], [4.95, 2.46, 19.72], [2.71, 2.46, 19.72], [1.28, 6.45, 20.22], [3.83, 4.81, 20.24], [0.16, 6.97, 20.6], [2.39, 6.97, 20.6], [4.94, 10.06, 21.48], [2.71, 10.06, 21.46], [1.27, 1.96, 21.79], [3.82, 0.32, 21.82], [0.18, 4.33, 22.32], [2.4, 4.32, 22.32], [3.82, 1.43, 22.46], [1.28, 8.29, 22.74], [1.29, 4.85, 22.7], [3.84, 7.68, 23.62], [1.3, 5.84, 23.51], [3.84, 8.81, 24.25], [3.85, 5.29, 24.21], [1.25, 1.87, 24.39], [4.94, 9.38, 24.55], [2.72, 9.39, 24.51], [1.28, 3.02, 25.0], [3.82, 1.36, 24.93], [0.18, 3.58, 25.32], [2.43, 3.53, 25.27], [3.84, 8.8, 48.99], [2.0, 1.71, 48.99], [4.6, 4.39, 48.71], [1.23, 6.12, 48.71], [2.92, 0.12, 47.51], [0.61, 2.69, 47.32], [0.11, 7.82, 47.31], [2.92, 5.26, 47.11], [4.61, 1.0, 45.93], [1.23, 9.51, 45.93], [3.81, 6.88, 45.64], [2.02, 3.64, 45.65], [4.57, 3.67, 43.03], [1.28, 6.82, 43.04], [3.78, 9.49, 42.82], [2.06, 0.99, 42.82], [0.37, 5.24, 41.53], [2.69, 7.81, 41.39], [3.15, 2.68, 41.39], [0.37, 0.1, 41.24], [3.78, 6.14, 39.96], [2.06, 4.35, 39.95], [4.57, 1.69, 39.74], [1.28, 8.8, 39.74], [3.84, 8.81, 37.14], [2.01, 1.69, 37.15], [4.62, 4.36, 36.94], [1.23, 6.14, 36.93], [2.92, 0.11, 35.64], [0.6, 2.68, 35.5], [0.14, 7.82, 35.49], [2.93, 5.25, 35.35], [4.61, 1.0, 34.07], [1.23, 9.5, 34.06], [3.83, 6.83, 33.85], [2.01, 3.67, 33.85], [4.54, 3.74, 31.31], [1.24, 6.96, 31.15], [3.84, 9.46, 30.93], [2.11, 0.95, 31.0], [0.35, 5.27, 29.76], [2.68, 7.85, 29.46], [3.16, 2.73, 29.66], [0.43, 0.1, 29.39], [3.76, 6.08, 28.14], [2.01, 4.33, 28.18], [4.7, 1.85, 28.05], [1.38, 8.93, 27.78]], "relaxed_positions_A": [[4.95, 10.05, 7.01], [2.7, 10.06, 7.01], [1.27, 1.91, 7.49], [3.82, 0.29, 7.33], [0.16, 4.2, 7.84], [2.38, 4.18, 7.86], [3.83, 1.42, 7.99], [1.27, 8.33, 8.15], [1.28, 4.77, 8.11], [3.83, 7.77, 8.85], [1.28, 5.93, 8.72], [3.83, 8.76, 9.65], [3.83, 5.32, 9.63], [1.28, 1.89, 9.93], [4.94, 9.29, 10.04], [2.72, 9.29, 10.03], [1.28, 3.01, 10.56], [3.83, 1.37, 10.59], [0.16, 3.55, 10.9], [2.39, 3.55, 10.91], [4.94, 6.63, 11.79], [2.72, 6.63, 11.79], [1.28, 8.81, 12.12], [3.83, 7.15, 12.17], [0.16, 0.88, 12.66], [2.4, 0.88, 12.66], [3.83, 8.24, 12.86], [1.28, 4.82, 12.93], [1.28, 1.41, 13.03], [3.83, 4.31, 13.71], [1.28, 2.43, 13.82], [3.83, 5.33, 14.51], [3.83, 1.92, 14.61], [1.28, 8.77, 14.67], [4.95, 5.86, 14.88], [2.71, 5.86, 14.88], [1.28, 9.86, 15.36], [3.83, 8.21, 15.42], [0.16, 0.12, 15.74], [2.4, 0.12, 15.74], [4.95, 3.22, 16.63], [2.71, 3.22, 16.63], [1.28, 5.4, 16.96], [3.83, 3.75, 17.01], [0.16, 7.75, 17.5], [2.4, 7.75, 17.5], [3.83, 4.84, 17.7], [1.28, 1.41, 17.77], [1.28, 8.28, 17.87], [3.83, 0.91, 18.55], [1.28, 9.3, 18.66], [3.83, 1.93, 19.34], [3.83, 8.79, 19.44], [1.28, 5.37, 19.51], [4.95, 2.46, 19.72], [2.71, 2.46, 19.72], [1.28, 6.45, 20.22], [3.83, 4.81, 20.23], [0.16, 6.97, 20.6], [2.39, 6.97, 20.6], [4.94, 10.06, 21.48], [2.71, 10.06, 21.47], [1.27, 1.97, 21.78], [3.82, 0.32, 21.82], [0.17, 4.33, 22.32], [2.4, 4.32, 22.32], [3.82, 1.45, 22.46], [1.28, 8.28, 22.73], [1.29, 4.85, 22.7], [3.84, 7.68, 23.6], [1.29, 5.84, 23.52], [3.84, 8.81, 24.26], [3.85, 5.29, 24.2], [1.25, 1.88, 24.39], [4.95, 9.37, 24.57], [2.72, 9.38, 24.52], [1.28, 3.02, 25.01], [3.81, 1.36, 24.91], [0.17, 3.58, 25.33], [2.43, 3.53, 25.29], [3.84, 8.81, 48.98], [2.0, 1.72, 48.98], [4.6, 4.4, 48.7], [1.23, 6.13, 48.7], [2.92, 0.13, 47.5], [0.61, 2.7, 47.31], [0.11, 7.83, 47.3], [2.92, 5.27, 47.1], [4.61, 1.01, 45.91], [1.23, 9.52, 45.92], [3.81, 6.89, 45.63], [2.02, 3.65, 45.64], [4.57, 3.68, 43.02], [1.28, 6.83, 43.03], [3.78, 9.5, 42.81], [2.06, 1.0, 42.8], [0.37, 5.25, 41.52], [2.69, 7.82, 41.38], [3.16, 2.69, 41.38], [0.37, 0.11, 41.23], [3.78, 6.15, 39.94], [2.06, 4.36, 39.93], [4.57, 1.7, 39.73], [1.28, 8.81, 39.73], [3.84, 8.82, 37.13], [2.02, 1.7, 37.14], [4.62, 4.37, 36.92], [1.23, 6.15, 36.92], [2.92, 0.12, 35.63], [0.6, 2.69, 35.49], [0.14, 7.83, 35.48], [2.93, 5.26, 35.34], [4.61, 1.01, 34.06], [1.23, 9.51, 34.05], [3.83, 6.84, 33.84], [2.01, 3.68, 33.84], [4.54, 3.74, 31.3], [1.25, 6.97, 31.15], [3.84, 9.47, 30.93], [2.11, 0.95, 30.99], [0.36, 5.28, 29.77], [2.69, 7.85, 29.46], [3.15, 2.73, 29.65], [0.43, 0.1, 29.38], [3.77, 6.08, 28.14], [2.01, 4.35, 28.17], [4.7, 1.86, 28.03], [1.37, 8.91, 27.78]], "largest_force_eV_per_A": 0.044}, "run_times": ["structure search with the learned potential PET-MAD and D3 (128 atoms): 432 s on 16 vCPUs (AMD EPYC).", "r²SCAN+rVV10 potentials and edges of a bulk crystal in our DFT code, 2 runs (20 to 24 atoms): 7 to 32 s each on 16 vCPUs (AMD EPYC, Intel Xeon).", "HSE06 band edges of a bulk crystal in our DFT code (20 atoms): 9 s on 16 vCPUs (AMD EPYC).", "HSE06 band edges of a bulk crystal in our DFT code (24 atoms): 33 s on 60 vCPUs (Intel Xeon).", "r²SCAN+rVV10 relaxation of a slab in our DFT code, 3 runs (48 to 128 atoms): 71 to 242 s each on 16 vCPUs (AMD EPYC).", "r²SCAN+rVV10 single point of a slab in our DFT code, 3 runs (48 to 128 atoms): 31 to 131 s each on 16 vCPUs (AMD EPYC)."]}